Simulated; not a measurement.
{"material": "Pm-3m SrZrO₃(100) on P-3m1 Ba₃MgNb₂O₉(01-11)", "family": "junctions of semiconductors and insulators", "design": {"substrate": "Ba3MgNb2O9", "film": "SrZrO3 Pm-3m", "fit": 1}, "method": "One abrupt interface between two stoichiometric slabs in vacuum, at 0 K, with the film strained to the substrate. Indices are on the axes of each space group's standard setting. Each crystal was relaxed beforehand in r²SCAN+rVV10 in VASP. The learned potential PET-MAD ranked its faces and endings, and with D3 chose the arrangement, and but for magnetic metals and some other magnets set the film's thinning and inner displacements and each slab's far face, which DFT holds as they are. r²SCAN+rVV10 in our DFT code (PAW, 480 eV, dipole correction) relaxed up to 6 Å on each side of the interface, and the same atoms of each slab alone, for up to three pairs of endings. The values are those of the pair with the highest work of separation less the cost of its two cuts, which is the potential's less what the bare slabs gain in DFT. Band edges are those of the unstrained bulk crystals in HSE06, plus any spin–orbit shift from r²SCAN in VASP, lined up by the atoms' potentials in each slab's middle, and followed to the interface along any field there.", "check_against_measurements": {"summary": "The valence offsets were compared with published measurements on 103 pairs, whatever face was measured, and the conduction offsets on 40, many of them derived from measured gaps. They were 0.91 and 0.93 eV off (root mean square). Half of the valence offsets were within 0.38 eV, but 19 missed by over 1 eV, and the worst by 3.9 eV. Sorted afterwards, those with a face that is said to be made neutral by a partly filled plane, or with a warning of a field, did no better than predicting no change, and those with a gap of over 6 eV were about 1.2 eV off. The work and the dipole are unchecked. About a fifth of the library was added after this comparison: most of its magnets, ordered alloys and semimetals, every crystal of over 24 atoms, and those with Pr, Nd or a noble gas.", "properties": {"valence offset": {"bar": "missed, with a mean error in a change of 0.92 eV, against a bar of 0.35 and 1.76 for predicting no change", "least_change_taken_as_resolved": "0.95 eV"}, "conduction offset": {"bar": "missed, with a mean error in a change of 0.70 eV, against a bar of 0.35 and 1.42 for predicting no change", "least_change_taken_as_resolved": "0.95 eV"}}}, "warnings": ["Nothing tests how far the two crystals would react in time, or whether this interface could be grown. Other faces, endings or oxygen contents can give very different values."], "substrate": {"formula": "Ba3MgNb2O9", "space_group": "P-3m1", "lattice_lengths_A": [5.762, 5.762, 7.072], "face": "(01-11)", "cells_in_the_ending": 1, "outer_planes_before_relaxing": "MgNb₂O₆, Ba₃O₃ at 2.1 Å", "on_the_relaxed_bare_face": "each element's outermost atom lies at a depth of 0.0 Å for O, 0.0 Å for Mg, 0.1 Å for Nb and 1.9 Å for Ba", "hse06_gap_eV": 4.26, "r2scan_rvv10_gap_without_spin_orbit_coupling_eV": 3.29, "spin_orbit_coupling_included": true, "bare_ionisation_energy_eV": 7.3, "bare_electron_affinity_eV": 3.04}, "film": {"formula": "SrZrO3", "space_group": "Pm-3m", "lattice_lengths_A": [4.14, 4.14, 4.14], "face": "(100)", "cells_in_the_ending": 1, "outer_planes_before_relaxing": "SrO, ZrO₂ at 2.1 Å", "on_the_relaxed_bare_face": "each element's outermost atom lies at a depth of 0.0 Å for O, 0.2 Å for Sr and 2.0 Å for Zr", "note": "The lattice lengths are the unstrained crystal's, and the bare levels the strained film's.", "hse06_gap_eV": 4.85, "r2scan_rvv10_gap_without_spin_orbit_coupling_eV": 3.9, "spin_orbit_coupling_included": true, "bare_ionisation_energy_eV": 5.27, "bare_electron_affinity_eV": 0.43}, "fit": "3 cells of SrZrO₃(100) on 1 of Ba₃MgNb₂O₉(01-11), with [011] along [2-1-10], in 49.9 Å² and 150 atoms; the film is strained by −1.4% and −1.6% in the plane and +0.9% along its normal", "values": {"valence_offset_eV": 0.27, "conduction_offset_eV": 0.86, "work_of_separation_J_per_m2": 2.86, "shortest_distance_across_A": 1.97, "interface_dipole_eV": -1.76, "alignment": "staggered (type II), with the lower conduction edge in Ba₃MgNb₂O₉ and the higher valence edge in SrZrO₃"}, "standard_errors": {}, "definitions": {"valence_offset_eV": "The film's valence edge less the substrate's.", "conduction_offset_eV": "The film's conduction edge less the substrate's.", "work_of_separation_J_per_m2": "The energy to part the interface into two relaxed slabs, with the film still strained.", "shortest_distance_across_A": "The shortest distance between an atom of the substrate and one of the film.", "interface_dipole_eV": "How far joining raises the film's levels against the substrate's, from where a common vacuum level puts them."}, "search": ["the learned potential PET-MAD, with D3's dispersion, relaxed 32 placings of 4 pairs of endings, and has a work of separation of 2.87 J/m² for this one", "Ba₃MgNb₂O₉ ends, before relaxing and in one cell of its face, in MgNb₂O₆, Ba₃O₃ at 2.1 Å", "SrZrO₃ ends, before relaxing and in one cell of its face, in SrO, ZrO₂ at 2.1 Å"], "other_endings": ["in the same DFT with Ba₃MgNb₂O₉ ending in Ba₃O₃, MgNb₂O₆ at 2.1 Å and SrZrO₃ ending in ZrO₂, SrO at 2.1 Å, which ranks 0.36 J/m² behind: valence offset +0.46 eV, conduction offset +1.05 eV, dipole +1.78 eV and work of separation 2.53 J/m², with a bare ionisation energy of 4.79 eV for Ba₃MgNb₂O₉, a bare ionisation energy of 6.10 eV for SrZrO₃ and Zr–O nearest across (its joined cell's furthest atom, of O, moved 0.50 Å)", "in the same DFT with SrZrO₃ ending in ZrO₂, SrO at 2.1 Å, which ranks 0.65 J/m² behind: valence offset +0.53 eV, conduction offset +1.12 eV, dipole −0.67 eV and work of separation 2.23 J/m², with a bare ionisation energy of 6.10 eV for SrZrO₃ and O–Nb nearest across (its joined cell's furthest atom, of O, moved 0.48 Å)"], "bonding": "shortest distance across 1.97 Å (O–Nb, the film's atom first); contacts within 1.17 times their covalent radii and 0.7 Å of both atoms' shortest: O–Nb 4.0 per nm² at 1.97–1.99 Å, O–Mg 2.0 per nm² at 1.99 Å, Sr–O 24.1 per nm² at 2.66–2.95 Å", "structure": {"cell_A": [[5.762, 0.0, 0.0], [2.881, 8.655, 0.0], [0.0, 0.0, 53.76]], "symbols": "O Ba Ba Ba O O Nb O O Mg O O O O Nb O Ba Ba O Ba O Nb O O Mg O O O O Nb O Ba Ba O Ba O Nb O O Mg O O O O Nb O Ba Ba O Ba O Nb O O Mg O O O O Nb O Ba Ba O Ba O Nb O O Mg O O O O Nb Zr O O Sr O Zr O O Sr O Zr O O Sr O Zr O O Sr O Zr O O Sr O Zr O O Sr O Zr O O Sr O Zr O O Sr O Zr O O Sr O Zr O O Sr O Zr O O Sr O Zr O O Sr O Zr O O Sr O Zr O O Sr O Zr O O Sr O", "substrate_atoms": 75, "positions_from_the_learned_potential_A": [[5.76, 8.63, 7.36], [2.89, 8.61, 7.56], [5.77, 5.96, 7.52], [2.89, 2.68, 7.53], [2.88, 5.72, 7.5], [5.76, 2.83, 7.49], [5.76, 2.82, 9.42], [7.24, 7.13, 9.47], [4.29, 7.13, 9.47], [5.76, 8.63, 9.45], [7.19, 4.29, 9.47], [4.33, 4.28, 9.47], [1.4, 1.47, 9.48], [4.37, 1.47, 9.48], [2.88, 5.79, 9.48], [2.88, 5.7, 11.45], [5.76, 5.74, 11.54], [2.88, 2.87, 11.55], [5.76, 2.85, 11.53], [2.88, 8.61, 11.53], [5.76, 8.64, 11.6], [5.76, 8.55, 13.52], [4.36, 4.24, 13.56], [7.16, 4.24, 13.56], [2.88, 5.74, 13.57], [4.32, 1.41, 13.57], [1.44, 1.41, 13.57], [7.16, 7.24, 13.58], [4.36, 7.24, 13.58], [5.76, 2.93, 13.62], [5.76, 2.85, 15.54], [2.88, 2.86, 15.61], [2.88, 8.63, 15.61], [5.76, 8.63, 15.61], [5.76, 5.75, 15.61], [2.88, 5.76, 15.67], [2.88, 5.68, 17.6], [1.48, 1.37, 17.64], [4.28, 1.37, 17.64], [5.76, 2.86, 17.65], [4.32, 7.19, 17.65], [7.2, 7.19, 17.65], [4.28, 4.36, 17.66], [1.48, 4.36, 17.66], [2.88, 0.05, 17.7], [5.76, 8.62, 19.62], [5.76, 5.75, 19.68], [2.88, 8.64, 19.68], [2.88, 5.75, 19.68], [2.88, 2.87, 19.69], [5.76, 2.88, 19.75], [5.76, 2.8, 21.66], [7.24, 7.14, 21.71], [4.28, 7.14, 21.73], [5.76, 8.64, 21.73], [1.44, 4.31, 21.72], [4.32, 4.32, 21.73], [1.39, 1.48, 21.74], [4.36, 1.49, 21.74], [2.88, 5.83, 21.78], [2.85, 5.75, 23.71], [2.88, 2.87, 23.76], [5.76, 5.77, 23.78], [5.77, 2.89, 23.76], [2.88, 8.64, 23.77], [5.79, 8.63, 23.84], [5.75, 8.59, 25.79], [4.37, 4.23, 25.74], [7.16, 4.26, 25.87], [2.89, 5.74, 25.83], [4.33, 1.43, 25.79], [1.42, 1.46, 25.72], [7.14, 7.26, 25.97], [4.35, 7.27, 25.84], [5.76, 2.93, 25.81], [5.76, 8.64, 46.4], [4.33, 7.2, 46.39], [1.45, 1.43, 46.39], [2.88, 8.65, 44.53], [5.77, 8.64, 44.43], [5.77, 8.65, 42.33], [4.33, 7.2, 42.34], [1.45, 1.44, 42.33], [2.89, 8.65, 40.27], [5.77, 8.65, 40.27], [5.77, 8.65, 38.18], [4.33, 7.2, 38.18], [1.45, 1.43, 38.18], [2.89, 8.65, 36.09], [5.77, 8.65, 36.09], [5.77, 8.65, 34.0], [4.33, 7.2, 34.0], [1.45, 1.43, 34.0], [2.86, 8.59, 31.96], [5.88, 8.52, 31.91], [2.92, 0.04, 29.84], [4.22, 7.32, 29.9], [1.81, 1.79, 29.95], [2.86, 8.55, 27.77], [2.73, 0.25, 27.76], [5.76, 2.87, 46.4], [4.33, 1.43, 46.39], [4.33, 4.32, 46.39], [2.88, 2.88, 44.53], [5.77, 2.87, 44.43], [5.77, 2.88, 42.33], [4.33, 1.43, 42.34], [4.33, 4.32, 42.33], [2.89, 2.88, 40.27], [5.77, 2.88, 40.27], [5.77, 2.88, 38.18], [4.33, 1.43, 38.18], [4.33, 4.32, 38.18], [2.89, 2.88, 36.09], [5.77, 2.88, 36.09], [5.77, 2.88, 34.0], [4.33, 1.43, 34.0], [4.33, 4.32, 34.0], [2.87, 2.94, 31.97], [5.81, 2.91, 31.94], [5.77, 2.85, 29.9], [4.71, 1.1, 29.92], [4.04, 4.04, 29.97], [2.88, 2.95, 27.73], [5.71, 2.8, 27.77], [2.88, 5.76, 46.4], [1.45, 4.31, 46.39], [7.21, 7.2, 46.39], [5.76, 5.76, 44.53], [2.89, 5.76, 44.43], [2.89, 5.76, 42.33], [1.45, 4.31, 42.34], [7.22, 7.21, 42.33], [5.77, 5.76, 40.27], [2.89, 5.76, 40.27], [2.89, 5.76, 38.18], [1.45, 4.32, 38.18], [7.21, 7.2, 38.18], [5.77, 5.76, 36.09], [2.89, 5.76, 36.09], [2.89, 5.76, 34.0], [1.45, 4.32, 34.0], [7.21, 7.2, 34.0], [5.83, 5.78, 31.93], [2.73, 5.83, 31.9], [2.84, 5.75, 29.77], [6.89, 4.56, 29.8], [7.11, 7.16, 29.44], [5.74, 5.76, 27.75], [3.12, 5.61, 27.8]], "relaxed_positions_A": [[5.76, 8.63, 7.36], [2.89, 8.61, 7.56], [5.77, 5.96, 7.52], [2.89, 2.68, 7.53], [2.88, 5.72, 7.5], [5.76, 2.83, 7.49], [5.76, 2.82, 9.42], [7.24, 7.13, 9.47], [4.29, 7.13, 9.47], [5.76, 8.63, 9.45], [7.19, 4.29, 9.47], [4.33, 4.28, 9.47], [1.4, 1.47, 9.48], [4.37, 1.47, 9.48], [2.88, 5.79, 9.48], [2.88, 5.7, 11.45], [5.76, 5.74, 11.54], [2.88, 2.87, 11.55], [5.76, 2.85, 11.53], [2.88, 8.61, 11.53], [5.76, 8.64, 11.6], [5.76, 8.55, 13.52], [4.36, 4.24, 13.56], [7.16, 4.24, 13.56], [2.88, 5.74, 13.57], [4.32, 1.41, 13.57], [1.44, 1.41, 13.57], [7.16, 7.24, 13.58], [4.36, 7.24, 13.58], [5.76, 2.93, 13.62], [5.76, 2.85, 15.54], [2.88, 2.86, 15.61], [2.88, 8.63, 15.61], [5.76, 8.63, 15.61], [5.76, 5.75, 15.61], [2.88, 5.76, 15.67], [2.88, 5.68, 17.6], [1.48, 1.37, 17.64], [4.28, 1.37, 17.64], [5.76, 2.86, 17.65], [4.32, 7.19, 17.65], [7.2, 7.19, 17.65], [4.28, 4.36, 17.66], [1.48, 4.36, 17.66], [2.88, 0.05, 17.7], [5.76, 8.62, 19.62], [5.76, 5.75, 19.68], [2.88, 8.64, 19.68], [2.88, 5.75, 19.68], [2.88, 2.87, 19.69], [5.76, 2.88, 19.75], [5.76, 2.8, 21.67], [7.24, 7.14, 21.7], [4.28, 7.14, 21.72], [5.76, 8.64, 21.74], [1.44, 4.31, 21.72], [4.32, 4.32, 21.73], [1.4, 1.48, 21.74], [4.36, 1.49, 21.74], [2.88, 5.83, 21.78], [2.85, 5.75, 23.71], [2.88, 2.86, 23.76], [5.76, 5.77, 23.77], [5.77, 2.89, 23.75], [2.88, 8.63, 23.77], [5.79, 8.64, 23.84], [5.75, 8.59, 25.79], [4.37, 4.23, 25.73], [7.15, 4.26, 25.87], [2.9, 5.74, 25.83], [4.33, 1.43, 25.8], [1.41, 1.46, 25.72], [7.15, 7.26, 25.97], [4.35, 7.27, 25.83], [5.76, 2.92, 25.81], [5.77, 8.64, 46.42], [4.34, 7.19, 46.41], [1.45, 1.43, 46.41], [2.89, 8.65, 44.54], [5.78, 8.64, 44.44], [5.77, 8.64, 42.35], [4.34, 7.2, 42.35], [1.46, 1.44, 42.34], [2.89, 8.65, 40.28], [5.77, 8.65, 40.28], [5.77, 8.65, 38.19], [4.33, 7.2, 38.19], [1.45, 1.43, 38.19], [2.89, 8.65, 36.1], [5.77, 8.65, 36.1], [5.77, 8.65, 34.01], [4.33, 7.2, 34.01], [1.45, 1.43, 34.01], [2.88, 8.58, 31.96], [5.87, 8.54, 31.92], [2.92, 0.03, 29.85], [4.22, 7.33, 29.91], [1.81, 1.78, 29.94], [2.87, 8.54, 27.78], [2.73, 0.24, 27.76], [5.77, 2.87, 46.42], [4.34, 1.42, 46.41], [4.33, 4.32, 46.41], [2.89, 2.88, 44.54], [5.78, 2.87, 44.44], [5.77, 2.87, 42.35], [4.34, 1.43, 42.35], [4.34, 4.32, 42.34], [2.89, 2.88, 40.28], [5.77, 2.88, 40.28], [5.77, 2.88, 38.19], [4.33, 1.43, 38.19], [4.33, 4.32, 38.19], [2.89, 2.88, 36.1], [5.77, 2.88, 36.1], [5.77, 2.88, 34.01], [4.33, 1.43, 34.01], [4.33, 4.32, 34.01], [2.87, 2.93, 31.97], [5.81, 2.91, 31.95], [5.77, 2.86, 29.9], [4.7, 1.11, 29.92], [4.05, 4.04, 29.98], [2.88, 2.95, 27.76], [5.71, 2.81, 27.77], [2.89, 5.76, 46.42], [1.46, 4.31, 46.41], [7.21, 7.2, 46.41], [5.77, 5.76, 44.54], [2.9, 5.76, 44.44], [2.89, 5.76, 42.35], [1.46, 4.31, 42.35], [7.22, 7.21, 42.34], [5.77, 5.76, 40.28], [2.89, 5.76, 40.28], [2.89, 5.76, 38.19], [1.45, 4.32, 38.19], [7.21, 7.2, 38.19], [5.77, 5.76, 36.1], [2.89, 5.76, 36.1], [2.89, 5.76, 34.01], [1.45, 4.32, 34.01], [7.21, 7.2, 34.01], [5.81, 5.76, 31.94], [2.76, 5.83, 31.91], [2.84, 5.75, 29.78], [6.9, 4.56, 29.8], [7.11, 7.16, 29.46], [5.75, 5.76, 27.74], [3.13, 5.62, 27.8]], "largest_force_eV_per_A": 0.007}, "notes_on_the_results": {"warnings": ["In the slab of SrZrO₃, the elements' potentials have shifted from the bulk's by amounts that differ by 0.26 eV, and their mean places its edges."]}, "run_times": ["structure search with the learned potential PET-MAD and D3 (150 atoms): 569 s on 16 vCPUs (AMD EPYC).", "r²SCAN+rVV10 potentials and edges of a bulk crystal in our DFT code, 2 runs (5 to 15 atoms): 4 to 8 s each on 16 vCPUs (AMD EPYC).", "HSE06 band edges of a bulk crystal in our DFT code, 2 runs (5 to 15 atoms): 7 to 10 s each on 16 vCPUs (AMD EPYC).", "r²SCAN+rVV10 relaxation of a slab in our DFT code, 7 runs (75 to 150 atoms): 47 to 453 s each on 16 vCPUs (AMD EPYC, Intel Xeon).", "r²SCAN+rVV10 single point of a slab in our DFT code, 7 runs (75 to 150 atoms): 50 to 328 s each on 16 vCPUs (AMD EPYC, Intel Xeon)."]}